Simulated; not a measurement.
{"formula": "Sr8In2Ge", "space_group": "C2/m", "property": "magnetic ground state among collinear orders", "method": {"name": "r²SCAN", "program": "dft", "known_error": "On metals with no moment on V to Ni or in an f shell in our tests, it told rightly whether a magnet has a net moment or is an antiferromagnet in 4 of 7, gave moments to 7 of 18 that have no magnetic order, and made weak magnets' moments several times too large. Its competing phases and elements may have used any of our builds. Put on one zero, their energies agreed within 0.13 meV per atom in nine of ten, but about one magnetic run in fifty ended in another state."}, "notes": ["The moments are spins alone, and a site's is that within a sphere whose radius is about 0.4 of its atom's shortest bond.", "A label such as Sr1 counts that element's sites, in the structure's order.", "The polarisation is averaged over about 0.1 eV."], "caution": "Some of these results are doubtful; see the notes after them.", "values": {"magnetic_order": "ferromagnetic", "kind_of_order_is_decided_in_this_method": true, "net_moment_μB_per_formula_unit": 1.96, "magnetisation_T": 0.052, "site_moments_μB": {"Sr1": 0.09, "Sr2": 0.05, "Sr3": 0.07, "Sr4": 0.07, "In": -0.05, "Ge": -0.1}, "spin_polarisation_at_fermi_level_percent": 87, "list_of_orders": [{"order": "parallel spins", "energy_meV_per_magnetic_atom": 0}, {"order": "spins opposed in all of the Ge–Ge pairs at 7.88 Å and none at 10.60 Å", "energy_meV_per_magnetic_atom": 6.1}, {"order": "spins opposed in all of the Ge–Ge pairs at 7.88 Å and all at 10.60 Å", "energy_meV_per_magnetic_atom": 6.1}, {"order": "no moments", "energy_meV_per_magnetic_atom": 17.9}]}, "structure": {"cell": {"a": 20.401, "b": 5.745, "c": 7.877, "beta": 108.9}, "sites": [["Sr", "4i", 0.0944, 0, 0.4272], ["Sr", "4i", 0.1588, 0, 0.9575], ["Sr", "4i", 0.2894, 0, 0.6941], ["Sr", "4i", 0.4745, 0, 0.2054], ["In", "4i", 0.321, 0, 0.2988], ["Ge", "2a", 0, 0, 0]], "relaxed_in": "r²SCAN", "starting_structure": "a guess, made by putting other elements into a known structure and scaling its cell"}, "ground_state": {"method": "r²SCAN", "program": "dft", "energy_above_hull_meV_per_atom": 38}, "notes_on_the_results": {"notes": ["By their coarse meshes of k-points, the list's energies can be several meV off.", "DFT often gives a metal weak moments that the real one lacks, so this one's may not be real.", "This is the lowest state found from eight collinear starts. The list's distances and energies, per magnetic atom, are from rougher runs with fewer k-points, on the structure relaxed from parallel spins. With the two compared states relaxed and with the full k-points, the best other state (spins opposed in all of the pairs at 7.88 Å and all at 10.60 Å) lies 5.4 meV per magnetic atom higher. The atoms that count as magnetic here are 3/4 of the Sr, all of the In and all of the Ge.", "It isn't a half-metal: the minority spin has a gap of 0.32 eV, but the Fermi level lies 0.10 eV above it."]}}